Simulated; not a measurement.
{"subject": "Diffusion of Ga along the Σ9 (221)[1-10] symmetric tilt boundary of Al (fcc)", "series": ["Solutes and the host's own atoms diffusing along the Σ9 (221)[1-10] symmetric tilt boundary of Al (fcc), in which the moving element changes", "Diffusion of Ga along grain boundaries of Al (fcc), in which the boundary changes", "Diffusion of Ga along the Σ9 (221)[1-10] symmetric tilt boundary of metals, in which the host changes"], "method": "Plane-wave PAW r²SCAN, at a cutoff of 360 eV, with no spin–orbit coupling, zero-point energy, tunnelling or entropy. The periodic cell has 160 sites and one defect, 10.2 Å from its images. Its size is fixed, as are the atoms at its second boundary, 13.7 Å away. The perfect crystal's cell has 108 sites, and meshes that are about as dense. A learned potential proposed the defect's forms and the hops between them, some of several atoms at once, within about 4.5 Å of the boundary. An optimiser of ours then relaxed on r²SCAN's forces the forms that might be lowest, and the forms and saddles of the lowest routes, aiming at 0.03 eV/Å, on 4 k-points and with a Gaussian smearing of 0.25 eV. Those runs had no spin. Each relaxed hop was traced from end to end, in steps that move no atom by more than about 1 Å, so a short one may have no points but its ends and its top. No frequencies were calculated. Each energy is a single point on 22 k-points, with a search for lower electronic states, extrapolated from a smearing of 0.15 eV. There the program solves a few k-points and interpolates to the rest, and the search's trials take a coarser mesh. The other methods are such single points on r²SCAN's deciding structures, on 22 k-points, scaled to their own volume of Al: PBEsol (300 eV, lengths × 1.0048) and RPBE (300 eV, lengths × 1.0177). Lengths, charges and moments are r²SCAN's. A route is a chain of hops that carries Ga on without end, at least partly along the named direction, and its migration barrier is its highest point over that defect's lowest form. A guest and its vacancy or extra atom travel together, within about half the cell's width, so routes on which they part are left out. Each activation energy counts from the lowest state in its own cell, so where the boundary binds the mover it can have a higher one than the crystal and still carry more. An activation energy adds the cost of forming that defect from the lowest state of Ga in the same cell, with the host's atoms taken from or given to the perfect crystal.", "known_errors": "In random cases without a gap, a second search, twice as hard and on another potential, changed the easiest direction's value by 0.03 eV on average (2% of the mean value), and by over 0.1 eV in 4 of 32, and the other direction's by 0.02 eV on average (1% of the mean value), and by over 0.1 eV in 3 of 32. In tests, mostly of metals' grain boundaries, a new search in a cell of about twice the area changed the easiest direction's value by 0.15 eV on average (8% of the mean value), and by over 0.1 eV in 7 of 12, and the other direction's by 0.13 eV on average (6% of the mean value), and by over 0.1 eV in 3 of 11. One ordered boundary or interface at 0 K isn't a real one, which is more disordered and has many routes.", "lab_check": "This sort missed its lab check, of activation energies in metals. Differences between guests in one metal were off by 0.41 eV, or 148% of their measured size. Differences between metals' self-diffusion were off by 0.50 eV, or 54% of their measured size. Most guests' measurements are of the triple product, which includes segregation, and were compared with the route's top over the guest in the perfect crystal. The median of three of our higher-energy boundaries stood for a polycrystal. Each was taken in its easiest direction, though a real polycrystal needs the harder ones too.", "clean_boundary": {"method": "r²SCAN", "crystal": "fcc", "sigma": 9, "disorientation_deg": 38.94, "energy_J_m2": 0.585, "excess_volume_A": 0.42, "work_of_separation_J_m2": 1.55, "roomiest_hole_radius_A": 2.22, "roomiest_hole_radius_in_the_bulk_A": 2.0, "repeat_in_coincidence_cells": 1, "found_by": "A search of 1,382 trials on interatomic potentials, ranked by the learned PET-MAD, varied the grains' slide, the boundary's number of atoms and its repeat, at the crystal's composition. r²SCAN relaxed the lowest candidates, and this is the lowest of those that ended soundly, or the simplest that ties with it. Another form lies within 3% of its energy."}, "in_the_perfect_crystal": [{"defect": "Ga on a site", "searched": {"PET-MAD": {"starts": 5, "forms": 1}, "r²SCAN": {"forms": 1}}, "forms": [{"form": "A", "Ga": {"neighbours_A": {"Al": [2.83, 2.83, 2.83, 2.83, 2.83, 2.83, 2.83, 2.83, 2.83, 2.83, 2.83, 2.84]}, "next_atom_beyond_those_A": 3.99, "Voronoi_volume_A3": 16.1, "from_the_nearest_Al_site_A": 0.0}, "over_the_lowest_form_eV": {"r²SCAN": 0.0}}], "lowest_form_over_the_lowest_state_of_Ga_here_eV": {"r²SCAN": 0.0, "PBEsol": 0.0, "RPBE": 0.0}}, {"defect": "Ga in place of Al, with one Al vacancy", "searched": {"PET-MAD": {"starts": 20, "forms": 8, "paths": 22}, "r²SCAN": {"forms": 4, "paths": 3, "further_tops_looked_at": 3}}, "forms": [{"form": "A", "Ga": {"neighbours_A": {"Al": [2.76, 2.76, 2.77, 2.77, 2.83, 2.84, 2.87, 2.87, 2.87, 2.87, 2.9]}, "next_atom_beyond_those_A": 3.9, "Voronoi_volume_A3": 17.3, "from_the_nearest_Al_site_A": 0.1}, "emptiest_Al_site_before_it_was_emptied": {"neighbours_A": {"Al": [2.82, 2.82, 2.82, 2.82, 2.82, 2.82, 2.82, 2.82, 2.82, 2.82, 2.82, 2.82]}, "next_atom_beyond_those_A": 3.99, "Voronoi_volume_A3": 15.9}, "nearest_atom_to_that_site_now_A": 2.73, "Ga_to_that_A": 2.73, "over_the_lowest_form_eV": {"r²SCAN": 0.0}}, {"form": "B", "Ga": {"neighbours_A": {"Al": [2.83, 2.83, 2.83, 2.83, 2.83, 2.83, 2.83, 2.83, 2.85, 2.85, 2.85, 2.85]}, "next_atom_beyond_those_A": 3.99, "Voronoi_volume_A3": 16.2, "from_the_nearest_Al_site_A": 0.0}, "emptiest_Al_site_before_it_was_emptied": {"neighbours_A": {"Al": [2.82, 2.82, 2.82, 2.82, 2.82, 2.82, 2.82, 2.82, 2.82, 2.82, 2.82, 2.82]}, "next_atom_beyond_those_A": 3.99, "Voronoi_volume_A3": 15.9}, "nearest_atom_to_that_site_now_A": 2.78, "Ga_to_that_A": 8.47, "over_the_lowest_form_eV": {"r²SCAN": 0.09}}, {"form": "C", "Ga": {"neighbours_A": {"Al": [2.82, 2.83, 2.83, 2.83, 2.83, 2.83, 2.83, 2.83, 2.84, 2.84, 2.85, 2.86]}, "next_atom_beyond_those_A": 3.99, "Voronoi_volume_A3": 16.1, "from_the_nearest_Al_site_A": 0.0}, "emptiest_Al_site_before_it_was_emptied": {"neighbours_A": {"Al": [2.82, 2.82, 2.82, 2.82, 2.82, 2.82, 2.82, 2.82, 2.82, 2.82, 2.82, 2.82]}, "next_atom_beyond_those_A": 3.99, "Voronoi_volume_A3": 15.9}, "nearest_atom_to_that_site_now_A": 2.77, "Ga_to_that_A": 4.89, "over_the_lowest_form_eV": {"r²SCAN": 0.09}}], "lowest_form_over_the_lowest_state_of_Ga_here_eV": {"r²SCAN": 0.64, "PBEsol": 0.69, "RPBE": 0.56}, "main_hops": [{"hop": 1, "between_forms": ["A", "A"], "atoms_that_move_A": [["Ga", 2.63]], "Ga_at_the_top": {"neighbours_A": {"Al": [2.56, 2.56, 2.56, 2.56]}, "next_atom_beyond_those_A": 3.09, "Voronoi_volume_A3": 19.9}, "top_over_its_two_ends_eV": {"r²SCAN": [0.45, 0.45]}, "top_over_the_lowest_form_eV": {"r²SCAN": 0.45}}, {"hop": 2, "between_forms": ["A", "C"], "atoms_that_move_A": [["Al", 2.72]], "Al_at_the_top": {"neighbours_A": {"Al": [2.58, 2.58, 2.59, 2.59, 3.04, 3.05, 3.07, 3.07]}, "next_atom_beyond_those_A": 3.68, "Voronoi_volume_A3": 19.9}, "top_over_its_two_ends_eV": {"r²SCAN": [0.78, 0.68]}, "top_over_the_lowest_form_eV": {"r²SCAN": 0.78}}], "lowest_route_in_any_direction": {"hops_in_a_repeat": 7, "repeat_A": 2.83, "highest_hop": 2, "migration_barrier_eV": {"r²SCAN": 0.78, "PBEsol": 0.63, "RPBE": 0.61}}}, {"defect": "Ga as an interstitial, or on a site beside an interstitial Al atom", "not_calculated": "The learned potential put this defect's forms, and any routes that it found, over 1 eV above another's."}], "at_the_boundary": [{"defect": "Ga on a site", "searched": {"PET-MAD": {"starts": 22, "forms": 6}, "r²SCAN": {"forms": 4}}, "forms": [{"form": "A", "Ga": {"height_A": 0.62, "neighbours_A": {"Al": [2.65, 2.75, 2.75, 2.78, 2.79, 2.79, 2.83, 2.83, 2.84, 2.84]}, "next_atom_beyond_those_A": 3.89, "Voronoi_volume_A3": 16.9, "from_the_nearest_Al_site_A": 0.02}, "over_the_lowest_form_eV": {"r²SCAN": 0.0}}, {"form": "B", "Ga": {"height_A": 1.25, "neighbours_A": {"Al": [2.65, 2.74, 2.74, 2.8, 2.82, 2.82, 2.83, 2.83, 2.89, 2.89]}, "next_atom_beyond_those_A": 3.55, "Voronoi_volume_A3": 17.4, "from_the_nearest_Al_site_A": 0.02}, "over_the_lowest_form_eV": {"r²SCAN": 0.02}}], "lowest_form_over_the_lowest_state_of_Ga_here_eV": {"r²SCAN": 0.0, "PBEsol": 0.0, "RPBE": 0.0}}, {"defect": "Ga in place of Al, with one Al vacancy", "searched": {"PET-MAD": {"starts": 148, "forms": 128, "paths": 478}, "r²SCAN": {"forms": 14, "paths": 12, "further_tops_looked_at": 6}}, "forms": [{"form": "A", "Ga": {"height_A": 0.62, "neighbours_A": {"Al": [2.67, 2.69, 2.73, 2.74, 2.78, 2.79, 2.83, 2.83, 2.9]}, "next_atom_beyond_those_A": 3.88, "Voronoi_volume_A3": 18.4, "from_the_nearest_Al_site_A": 0.09}, "emptiest_Al_site_before_it_was_emptied": {"height_A": 1.24, "neighbours_A": {"Al": [2.68, 2.76, 2.76, 2.8, 2.82, 2.82, 2.82, 2.82, 2.87, 2.87]}, "next_atom_beyond_those_A": 3.53, "Voronoi_volume_A3": 17.5}, "nearest_atom_to_that_site_now_A": 2.57, "Ga_to_that_A": 2.67, "over_the_lowest_form_eV": {"r²SCAN": 0.0}}, {"form": "B", "Ga": {"height_A": 1.28, "neighbours_A": {"Al": [2.63, 2.67, 2.74, 2.76, 2.77, 2.81, 2.86, 2.87, 2.9]}, "next_atom_beyond_those_A": 3.59, "Voronoi_volume_A3": 18.5, "from_the_nearest_Al_site_A": 0.06}, "emptiest_Al_site_before_it_was_emptied": {"height_A": 1.24, "neighbours_A": {"Al": [2.68, 2.76, 2.76, 2.8, 2.82, 2.82, 2.82, 2.82, 2.87, 2.87]}, "next_atom_beyond_those_A": 3.53, "Voronoi_volume_A3": 17.5}, "nearest_atom_to_that_site_now_A": 2.55, "Ga_to_that_A": 2.78, "over_the_lowest_form_eV": {"r²SCAN": 0.0}}, {"form": "C", "Ga": {"height_A": 0.52, "neighbours_A": {"Al": [2.75, 2.76, 2.79, 2.8, 2.8, 2.8, 2.82, 2.83, 2.87]}, "next_atom_beyond_those_A": 3.81, "Voronoi_volume_A3": 20.1, "from_the_nearest_Al_site_A": 0.11}, "emptiest_Al_site_before_it_was_emptied": {"height_A": 1.24, "neighbours_A": {"Al": [2.68, 2.76, 2.76, 2.8, 2.82, 2.82, 2.82, 2.82, 2.87, 2.87]}, "next_atom_beyond_those_A": 3.53, "Voronoi_volume_A3": 17.5}, "nearest_atom_to_that_site_now_A": 2.58, "Ga_to_that_A": 2.58, "over_the_lowest_form_eV": {"r²SCAN": 0.04}}, {"form": "D", "Ga": {"height_A": 0.61, "neighbours_A": {"Al": [2.61, 2.67, 2.73, 2.74, 2.76, 2.77, 2.79, 2.82, 2.86]}, "next_atom_beyond_those_A": 3.39, "Voronoi_volume_A3": 17.0, "from_the_nearest_Al_site_A": 0.04}, "emptiest_Al_site_before_it_was_emptied": {"height_A": 0.6, "neighbours_A": {"Al": [2.68, 2.76, 2.76, 2.79, 2.79, 2.8, 2.82, 2.82, 2.82, 2.82]}, "next_atom_beyond_those_A": 3.89, "Voronoi_volume_A3": 16.9}, "nearest_atom_to_that_site_now_A": 1.79, "Ga_to_that_A": 2.8, "host_atoms_well_off_their_sites": 1, "over_the_lowest_form_eV": {"r²SCAN": 0.08}}, {"form": "E", "Ga": {"height_A": 0.63, "neighbours_A": {"Al": [2.61, 2.67, 2.73, 2.74, 2.75, 2.76, 2.79, 2.84, 2.85]}, "next_atom_beyond_those_A": 3.73, "Voronoi_volume_A3": 17.3, "from_the_nearest_Al_site_A": 0.05}, "emptiest_Al_site_before_it_was_emptied": {"height_A": 0.6, "neighbours_A": {"Al": [2.68, 2.76, 2.76, 2.79, 2.79, 2.8, 2.82, 2.82, 2.82, 2.82]}, "next_atom_beyond_those_A": 3.89, "Voronoi_volume_A3": 16.9}, "nearest_atom_to_that_site_now_A": 2.46, "Ga_to_that_A": 2.8, "over_the_lowest_form_eV": {"r²SCAN": 0.09}}, {"form": "F", "Ga": {"height_A": 1.22, "neighbours_A": {"Al": [2.69, 2.75, 2.76, 2.81, 2.82, 2.83, 2.84, 2.86, 2.87, 2.87]}, "next_atom_beyond_those_A": 3.53, "Voronoi_volume_A3": 17.6, "from_the_nearest_Al_site_A": 0.02}, "emptiest_Al_site_before_it_was_emptied": {"height_A": 1.24, "neighbours_A": {"Al": [2.68, 2.76, 2.76, 2.8, 2.82, 2.82, 2.82, 2.82, 2.87, 2.87]}, "next_atom_beyond_those_A": 3.53, "Voronoi_volume_A3": 17.5}, "nearest_atom_to_that_site_now_A": 2.57, "Ga_to_that_A": 5.1, "over_the_lowest_form_eV": {"r²SCAN": 0.1}}, {"form": "G", "Ga": {"height_A": 0.15, "neighbours_A": {"Al": [2.92, 2.92, 2.94, 2.95, 2.98, 2.98, 3.0, 3.02, 3.02, 3.28, 3.31]}, "next_atom_beyond_those_A": 3.67, "Voronoi_volume_A3": 21.3, "from_the_nearest_Al_site_A": 1.16}, "emptiest_Al_site_before_it_was_emptied": {"height_A": 0.6, "neighbours_A": {"Al": [2.68, 2.76, 2.76, 2.79, 2.79, 2.8, 2.82, 2.82, 2.82, 2.82]}, "next_atom_beyond_those_A": 3.89, "Voronoi_volume_A3": 16.9}, "nearest_atom_to_that_site_now_A": 1.72, "Ga_to_that_A": 1.72, "over_the_lowest_form_eV": {"r²SCAN": 0.12}}], "lowest_form_over_the_lowest_state_of_Ga_here_eV": {"r²SCAN": 0.43, "PBEsol": 0.54, "RPBE": 0.42}, "main_hops": [{"hop": 1, "between_forms": ["A", "A"], "atoms_that_move_A": [["Al", 2.8]], "Al_at_the_top": {"height_A": 0.37, "neighbours_A": {"Ga": [2.53], "Al": [2.68, 2.71, 2.87, 2.88, 2.98, 3.03, 3.06]}, "next_atom_beyond_those_A": 3.38, "Voronoi_volume_A3": 21.0}, "top_over_its_two_ends_eV": {"r²SCAN": [0.36, 0.36]}, "top_over_the_lowest_form_eV": {"r²SCAN": 0.36}}, {"hop": 2, "between_forms": ["D", "E"], "atoms_that_move_A": [["Ga", 2.77], ["Al", 1.06]], "Ga_at_the_top": {"height_A": 0.56, "neighbours_A": {"Al": [2.5, 2.57, 2.58, 2.69, 2.71, 3.08, 3.11]}, "next_atom_beyond_those_A": 3.62, "Voronoi_volume_A3": 19.7}, "top_over_its_two_ends_eV": {"r²SCAN": [0.29, 0.28]}, "top_over_the_lowest_form_eV": {"r²SCAN": 0.37}}, {"hop": 3, "between_forms": ["D", "A"], "atoms_that_move_A": [["Al", 2.51], ["Al", 1.06]], "Al_at_the_top": {"height_A": 0.35, "neighbours_A": {"Al": [2.57, 2.65, 2.83, 2.87, 2.97, 3.09, 3.17], "Ga": [2.67]}, "next_atom_beyond_those_A": 3.36, "Voronoi_volume_A3": 19.8}, "top_over_its_two_ends_eV": {"r²SCAN": [0.32, 0.4]}, "top_over_the_lowest_form_eV": {"r²SCAN": 0.4}}, {"hop": 4, "between_forms": ["one that isn't listed", "G"], "atoms_that_move_A": [["Al", 2.55], ["Ga", 1.76], ["Al", 1.07]], "Ga_at_the_top": {"height_A": 0.45, "neighbours_A": {"Al": [2.71, 2.76, 2.77, 2.81, 2.85, 2.86, 2.88, 2.93, 2.95, 3.06]}, "next_atom_beyond_those_A": 3.62, "Voronoi_volume_A3": 18.5}, "top_over_the_lowest_form_eV": {"r²SCAN": 0.44}}, {"hop": 5, "between_forms": ["one that isn't listed", "F"], "atoms_that_move_A": [["Al", 2.51], ["Al", 1.15]], "Al_at_the_top": {"height_A": 0.37, "neighbours_A": {"Al": [2.58, 2.65, 2.7, 2.82, 2.89, 2.9, 3.15, 3.22]}, "next_atom_beyond_those_A": 3.32, "Voronoi_volume_A3": 19.9}, "top_over_the_lowest_form_eV": {"r²SCAN": 0.46}}, {"hop": 6, "between_forms": ["one that isn't listed", "one that isn't listed"], "atoms_that_move_A": [["Al", 2.53], ["Al", 1.08]], "Al_at_the_top": {"height_A": 0.35, "neighbours_A": {"Al": [2.59, 2.66, 2.7, 2.83, 2.88, 2.93, 3.07, 3.18]}, "next_atom_beyond_those_A": 3.34, "Voronoi_volume_A3": 19.7}, "top_over_the_lowest_form_eV": {"r²SCAN": 0.46}}, {"hop": 7, "between_forms": ["F", "G"], "atoms_that_move_A": [["Al", 2.59], ["Ga", 1.14]], "Ga_at_the_top": {"height_A": 0.33, "neighbours_A": {"Al": [2.87, 2.88, 2.89, 2.91, 2.91, 2.95, 2.96, 2.99, 3.02, 3.15, 3.44, 3.47, 3.57]}, "next_atom_beyond_those_A": 3.6, "Voronoi_volume_A3": 19.6}, "top_over_its_two_ends_eV": {"r²SCAN": [0.38, 0.37]}, "top_over_the_lowest_form_eV": {"r²SCAN": 0.48}}], "lowest_route_along_[1-10]": {"hops_in_a_repeat": 5, "repeat_A": {"[1-10]": 2.82, "[11-4]": 0.0}, "highest_hop": 3, "migration_barrier_eV": {"r²SCAN": 0.4, "PBEsol": 0.24, "RPBE": 0.26}}, "lowest_route_along_[11-4]": {"hops_in_a_repeat": 18, "repeat_A": {"[1-10]": 2.82, "[11-4]": 8.47}, "highest_hop": 7, "migration_barrier_eV": {"r²SCAN": 0.48, "PBEsol": 0.24, "RPBE": 0.28}}}, {"defect": "Ga as an interstitial, or on a site beside an interstitial Al atom", "searched": {"PET-MAD": {"starts": 141, "forms": 31, "paths": 703}, "r²SCAN": {"forms": 5, "paths": 6, "further_tops_looked_at": 4}}, "forms": [{"form": "A", "Ga": {"height_A": 0.5, "neighbours_A": {"Al": [2.45, 2.5, 2.51, 2.57, 2.63, 2.64, 2.64, 2.64]}, "next_atom_beyond_those_A": 3.53, "Voronoi_volume_A3": 14.6, "from_the_nearest_Al_site_A": 2.12}, "over_the_lowest_form_eV": {"r²SCAN": 0.0}}, {"form": "B", "Ga": {"height_A": 0.66, "neighbours_A": {"Al": [2.66, 2.75, 2.76, 2.79, 2.81, 2.82, 2.83, 2.83, 2.85, 2.98]}, "next_atom_beyond_those_A": 3.87, "Voronoi_volume_A3": 17.4, "from_the_nearest_Al_site_A": 0.08}, "Al_atom_farthest_off_a_site": {"height_A": 0.51, "neighbours_A": {"Al": [2.48, 2.51, 2.56, 2.58, 2.62, 2.62, 2.68, 2.68]}, "next_atom_beyond_those_A": 3.37, "Voronoi_volume_A3": 14.9, "from_the_nearest_Al_site_A": 2.12}, "Ga_to_that_A": 3.87, "host_atoms_well_off_their_sites": 1, "over_the_lowest_form_eV": {"r²SCAN": 0.25}}, {"form": "C", "Ga": {"height_A": 0.44, "neighbours_A": {"Al": [2.59, 2.65, 2.72, 2.73, 2.74, 2.79, 2.88, 2.92, 2.96, 2.98, 3.35]}, "next_atom_beyond_those_A": 3.93, "Voronoi_volume_A3": 16.9, "from_the_nearest_Al_site_A": 0.3}, "Al_atom_farthest_off_a_site": {"height_A": 0.54, "neighbours_A": {"Al": [2.48, 2.5, 2.6, 2.61, 2.63, 2.68, 2.76], "Ga": [2.59]}, "next_atom_beyond_those_A": 3.16, "Voronoi_volume_A3": 14.9, "from_the_nearest_Al_site_A": 2.07}, "Ga_to_that_A": 2.59, "host_atoms_well_off_their_sites": 1, "over_the_lowest_form_eV": {"r²SCAN": 0.33}}], "lowest_form_over_the_lowest_state_of_Ga_here_eV": {"r²SCAN": 0.53, "PBEsol": 0.44, "RPBE": 0.48}, "main_hops": [{"hop": 1, "between_forms": ["A", "A"], "atoms_that_move_A": [["Ga", 2.85]], "Ga_at_the_top": {"height_A": 0.67, "neighbours_A": {"Al": [2.38, 2.39, 2.5, 2.59, 2.59, 2.74, 2.75]}, "next_atom_beyond_those_A": 3.38, "Voronoi_volume_A3": 15.5}, "top_over_its_two_ends_eV": {"r²SCAN": [0.45, 0.45]}, "top_over_the_lowest_form_eV": {"r²SCAN": 0.45}}, {"hop": 2, "between_forms": ["A", "C"], "atoms_that_move_A": [["Al", 2.19], ["Ga", 2.09]], "Ga_at_the_top": {"height_A": 0.04, "neighbours_A": {"Al": [2.5, 2.56, 2.57, 2.59, 2.69, 2.82, 2.96]}, "next_atom_beyond_those_A": 3.24, "Voronoi_volume_A3": 17.1}, "top_over_its_two_ends_eV": {"r²SCAN": [0.55, 0.23]}, "top_over_the_lowest_form_eV": {"r²SCAN": 0.55}}, {"hop": 3, "between_forms": ["B", "C"], "atoms_that_move_A": [["Al", 2.47], ["Al", 2.36]], "Al_at_the_top": {"height_A": 0.54, "neighbours_A": {"Al": [2.48, 2.5, 2.75, 2.76, 2.78, 2.88, 3.0, 3.11, 3.17], "Ga": [2.63]}, "next_atom_beyond_those_A": 3.72, "Voronoi_volume_A3": 16.7}, "top_over_its_two_ends_eV": {"r²SCAN": [0.52, 0.45]}, "top_over_the_lowest_form_eV": {"r²SCAN": 0.78}}, {"hop": 4, "between_forms": ["one that isn't listed", "one that isn't listed"], "atoms_that_move_A": [["Al", 2.49], ["Al", 2.33]], "Al_at_the_top": {"height_A": 0.51, "neighbours_A": {"Al": [2.46, 2.5, 2.66, 2.72, 2.73, 2.77, 2.83, 3.11, 3.16], "Ga": [3.1]}, "next_atom_beyond_those_A": 3.76, "Voronoi_volume_A3": 16.6}, "top_over_the_lowest_form_eV": {"r²SCAN": 0.78}}], "lowest_route_along_[1-10]": {"hops_in_a_repeat": 1, "repeat_A": {"[1-10]": 2.82, "[11-4]": 0.0}, "highest_hop": 1, "migration_barrier_eV": {"r²SCAN": 0.45, "PBEsol": 0.36, "RPBE": 0.33}}, "lowest_route_along_[11-4]": {"hops_in_a_repeat": 10, "repeat_A": {"[1-10]": 2.82, "[11-4]": 8.47}, "highest_hop": 4, "migration_barrier_eV": {"r²SCAN": 0.78, "PBEsol": 0.62, "RPBE": 0.5}}}], "result": {"in the perfect crystal": {"carried_in_r²SCAN_by": "Ga in place of Al, with one Al vacancy", "activation_energy_eV": {"r²SCAN": 1.42, "PBEsol": 1.32, "RPBE": 1.17}}, "along [1-10]": {"carried_in_r²SCAN_by": "Ga in place of Al, with one Al vacancy", "activation_energy_eV": {"r²SCAN": 0.82, "PBEsol": 0.77, "RPBE": 0.68}}, "along [11-4]": {"carried_in_r²SCAN_by": "Ga in place of Al, with one Al vacancy", "activation_energy_eV": {"r²SCAN": 0.91, "PBEsol": 0.77, "RPBE": 0.7}}, "segregation_energy_eV_negative_if_bound": {"r²SCAN": -0.21, "PBEsol": -0.16, "RPBE": -0.16}, "easiest_top_over_the_lowest_state_in_the_perfect_crystal_eV": {"r²SCAN": 0.61, "PBEsol": 0.61, "RPBE": 0.52}, "easiest_direction_less_the_perfect_crystal_eV": {"r²SCAN": -0.59, "PBEsol": -0.55, "RPBE": -0.49}, "agreement": "The methods agree on the sign. In r²SCAN, PBEsol and RPBE the activation energy is lower along the boundary. They span 0.10 eV, or 17% of the largest.", "with_the_segregation_energy_counted": {"about": "That difference plus the segregation energy is the change in the activation energy of the flux of Ga, while it's dilute and in equilibrium with the perfect crystal. A strongly bound one soon fills its sites, and then gains less.", "easiest_direction_less_the_perfect_crystal_eV": {"r²SCAN": -0.81, "PBEsol": -0.71, "RPBE": -0.65}, "agreement": "The methods agree on the sign. In r²SCAN, PBEsol and RPBE that flux has a lower activation energy along the boundary. They span 0.16 eV, or 20% of the largest."}, "log10_rates": {"about": "The common logarithm of (kT/h) exp(−E/kT), per second, with that activation energy as E. The prefactor is assumed, and entropies and correlation are left out, so it may be off by a few powers of ten.", "at_100_C": {"easiest direction": {"r²SCAN": 1.8, "PBEsol": 2.5, "RPBE": 3.7, "spread": 1.9}, "perfect crystal": {"r²SCAN": -6.3, "PBEsol": -4.9, "RPBE": -2.9, "spread": 3.4}}, "at_400_C": {"easiest direction": {"r²SCAN": 7.0, "PBEsol": 7.4, "RPBE": 8.1, "spread": 1.1}, "perfect crystal": {"r²SCAN": 2.5, "PBEsol": 3.3, "RPBE": 4.4, "spread": 1.9}}}}, "structures": {"of": "Ga in place of Al, with one Al vacancy, at the boundary, relaxed in r²SCAN", "cell_A": [[5.6493, 8.4739, 0.0], [-5.6493, 8.4739, 0.0], [0.0, 0.0, 27.4656]], "boundary_at_z_A": 13.73, "symbols": "Al Al Al Al Al Al Al Al Al Al Al Al Al Al Al Al Al Al Al Al Al Al Al Al Al Al Al Al Al Al Al Al Al Al Al Al Al Al Al Al Al Al Al Al Al Al Al Al Al Al Al Al Al Al Al Al Al Al Al Al Al Al Al Al Al Al Al Al Al Al Al Al Al Al Al Al Al Al Al Al Al Al Al Al Al Al Al Al Al Al Al Al Al Al Al Al Al Al Al Al Al Al Al Al Al Al Al Al Al Al Al Al Al Al Al Al Al Al Al Al Al Al Al Al Al Al Al Al Al Al Al Al Al Al Al Al Al Al Al Al Al Al Al Al Al Al Al Al Al Al Al Al Al Al Al Al Al Al Ga", "lowest_form_A": [[-1.41, 13.68, 0.6], [-2.82, 15.96, 1.24], [-1.41, 9.91, 1.79], [-2.82, 14.15, 25.67], [-1.41, 11.72, 26.23], [-2.82, 9.44, 26.87], [1.41, 5.2, 0.6], [0.0, 7.48, 1.24], [1.41, 1.44, 1.79], [0.0, 5.68, 25.67], [1.41, 3.25, 26.23], [0.0, 0.96, 26.87], [1.41, 13.68, 0.6], [0.0, 15.96, 1.24], [1.41, 9.91, 1.79], [0.0, 14.15, 25.67], [1.41, 11.72, 26.23], [0.0, 9.44, 26.87], [4.24, 13.68, 0.6], [2.82, 15.96, 1.24], [4.24, 9.91, 1.79], [2.82, 14.15, 25.67], [4.24, 11.72, 26.23], [2.82, 9.44, 26.87], [-2.83, 12.22, 2.51], [-1.41, 14.58, 3.25], [-2.82, 8.49, 3.85], [-1.41, 10.82, 4.54], [-2.82, 13.16, 5.21], [-1.41, 15.55, 5.87], [-2.83, 9.42, 6.53], [-1.42, 11.77, 7.22], [-2.83, 14.12, 7.87], [-1.42, 16.49, 8.54], [-2.84, 10.36, 9.21], [-1.42, 12.72, 9.92], [-2.81, 15.05, 10.52], [-1.43, 8.96, 11.22], [-2.82, 11.29, 11.92], [-1.42, 11.82, 14.25], [-2.82, 9.48, 14.95], [-1.43, 15.51, 15.51], [-2.83, 13.21, 16.21], [-1.42, 10.86, 16.94], [-2.83, 16.94, 17.54], [-1.42, 14.6, 18.24], [-2.83, 12.26, 18.91], [-1.42, 9.89, 19.58], [-2.83, 16.01, 20.25], [-1.42, 13.66, 20.92], [-2.83, 11.31, 21.58], [-1.41, 8.93, 22.25], [-2.83, 15.06, 22.93], [-1.41, 12.73, 23.62], [-2.82, 10.35, 24.21], [-1.41, 16.46, 24.95], [0.0, 3.74, 2.51], [1.41, 6.11, 3.25], [-0.0, 0.02, 3.85], [1.41, 2.35, 4.53], [-0.0, 4.69, 5.21], [1.41, 7.08, 5.88], [-0.0, 0.94, 6.54], [1.41, 3.29, 7.21], [-0.0, 5.64, 7.87], [1.42, 8.02, 8.56], [-0.0, 1.89, 9.21], [1.41, 4.23, 9.9], [-0.01, 6.61, 10.49], [1.4, 0.49, 11.25], [-0.01, 2.81, 11.93], [1.42, 5.26, 12.51], [-0.04, 7.52, 13.13], [1.42, 3.28, 14.3], [0.01, 0.98, 14.91], [1.39, 7.04, 15.5], [-0.01, 4.73, 16.22], [1.4, 2.37, 16.95], [-0.01, 8.47, 17.55], [1.4, 6.13, 18.24], [-0.01, 3.78, 18.91], [1.41, 1.41, 19.58], [-0.0, 7.53, 20.25], [1.41, 5.18, 20.92], [-0.0, 2.83, 21.58], [1.41, 0.46, 22.25], [-0.0, 6.59, 22.93], [1.41, 4.25, 23.62], [0.0, 1.88, 24.21], [1.41, 7.98, 24.95], [0.0, 12.22, 2.51], [1.41, 14.58, 3.25], [0.0, 8.49, 3.84], [1.41, 10.82, 4.53], [-0.0, 13.17, 5.21], [1.41, 15.55, 5.87], [0.0, 9.42, 6.54], [1.41, 11.76, 7.2], [-0.0, 14.12, 7.87], [1.4, 16.48, 8.56], [-0.01, 10.36, 9.21], [1.4, 12.7, 9.89], [-0.03, 15.04, 10.52], [1.4, 8.97, 11.24], [-0.03, 11.28, 11.91], [1.39, 13.7, 12.48], [-0.05, 15.89, 13.12], [1.39, 11.75, 14.29], [-0.02, 9.48, 14.95], [1.4, 15.51, 15.51], [-0.01, 13.2, 16.21], [1.41, 10.84, 16.95], [-0.0, 16.94, 17.55], [1.41, 14.6, 18.24], [-0.0, 12.26, 18.91], [1.41, 9.88, 19.58], [-0.0, 16.01, 20.24], [1.41, 13.66, 20.92], [-0.0, 11.31, 21.58], [1.41, 8.93, 22.25], [-0.0, 15.06, 22.93], [1.41, 12.73, 23.62], [0.0, 10.35, 24.21], [1.41, 16.46, 24.95], [2.82, 12.22, 2.52], [4.24, 14.58, 3.25], [2.82, 8.49, 3.85], [4.24, 10.82, 4.53], [2.82, 13.16, 5.21], [4.24, 15.54, 5.87], [2.82, 9.41, 6.54], [4.23, 11.76, 7.21], [2.82, 14.12, 7.87], [4.23, 16.5, 8.53], [2.82, 10.36, 9.21], [4.23, 12.7, 9.88], [2.82, 15.08, 10.49], [4.23, 8.96, 11.24], [2.82, 11.28, 11.92], [4.23, 13.71, 12.5], [2.81, 15.98, 13.13], [4.23, 11.73, 14.31], [2.81, 9.44, 14.89], [4.22, 15.51, 15.51], [2.81, 13.2, 16.21], [4.23, 10.83, 16.94], [2.82, 16.94, 17.56], [4.23, 14.61, 18.24], [2.82, 12.26, 18.91], [4.23, 9.88, 19.58], [2.82, 16.01, 20.25], [4.24, 13.66, 20.92], [2.82, 11.31, 21.58], [4.24, 8.93, 22.25], [2.82, 15.06, 22.93], [4.24, 12.73, 23.62], [2.82, 10.35, 24.21], [4.24, 16.46, 24.95], [-2.79, 15.9, 13.11]], "top_of_the_easiest_route_A": [[-1.41, 13.68, 0.6], [-2.82, 15.96, 1.24], [-1.41, 9.91, 1.79], [-2.82, 14.15, 25.67], [-1.41, 11.72, 26.23], [-2.82, 9.44, 26.87], [1.41, 5.2, 0.6], [0.0, 7.48, 1.24], [1.41, 1.44, 1.79], [0.0, 5.68, 25.67], [1.41, 3.25, 26.23], [0.0, 0.96, 26.87], [1.41, 13.68, 0.6], [0.0, 15.96, 1.24], [1.41, 9.91, 1.79], [0.0, 14.15, 25.67], [1.41, 11.72, 26.23], [0.0, 9.44, 26.87], [4.24, 13.68, 0.6], [2.82, 15.96, 1.24], [4.24, 9.91, 1.79], [2.82, 14.15, 25.67], [4.24, 11.72, 26.23], [2.82, 9.44, 26.87], [-2.83, 12.22, 2.52], [-1.42, 14.57, 3.25], [-2.84, 8.48, 3.85], [-1.43, 10.8, 4.54], [-2.85, 13.15, 5.22], [-1.44, 15.52, 5.88], [-2.86, 9.39, 6.54], [-1.44, 11.73, 7.22], [-2.86, 14.09, 7.89], [-1.48, 16.45, 8.56], [-2.86, 10.32, 9.23], [-1.48, 12.66, 9.9], [-2.93, 15.0, 10.55], [-1.44, 8.9, 11.29], [-2.88, 11.24, 11.92], [-1.49, 13.67, 12.5], [-1.39, 11.73, 14.31], [-2.8, 9.52, 14.88], [-1.35, 15.58, 15.55], [-2.78, 13.27, 16.21], [-1.38, 10.86, 16.91], [-2.78, 17.02, 17.57], [-1.38, 14.65, 18.24], [-2.8, 12.29, 18.88], [-1.4, 9.93, 19.58], [-2.8, 16.05, 20.24], [-1.4, 13.69, 20.91], [-2.81, 11.34, 21.57], [-1.4, 8.96, 22.24], [-2.81, 15.08, 22.92], [-1.4, 12.74, 23.61], [-2.81, 10.36, 24.21], [-1.41, 16.47, 24.95], [-0.01, 3.74, 2.52], [1.4, 6.1, 3.26], [-0.02, 0.0, 3.85], [1.39, 2.33, 4.54], [-0.02, 4.67, 5.22], [1.38, 7.05, 5.88], [-0.04, 0.91, 6.54], [1.38, 3.27, 7.23], [-0.04, 5.62, 7.89], [1.36, 7.98, 8.57], [-0.04, 1.84, 9.21], [1.36, 4.2, 9.94], [-0.06, 6.52, 10.59], [1.38, 0.44, 11.23], [-0.03, 2.74, 11.93], [0.41, 6.3, 13.38], [1.43, 3.51, 14.18], [0.06, 1.07, 14.89], [1.47, 7.19, 15.63], [0.04, 4.82, 16.15], [1.43, 2.45, 16.89], [0.01, 8.54, 17.54], [1.44, 6.17, 18.24], [0.02, 3.83, 18.89], [1.44, 1.46, 19.56], [0.02, 7.58, 20.23], [1.43, 5.22, 20.91], [0.02, 2.87, 21.57], [1.43, 0.49, 22.24], [0.01, 6.61, 22.92], [1.42, 4.27, 23.61], [0.01, 1.89, 24.2], [1.42, 7.99, 24.94], [-0.01, 12.21, 2.52], [1.4, 14.57, 3.25], [-0.01, 8.48, 3.85], [1.39, 10.8, 4.54], [-0.02, 13.14, 5.21], [1.38, 15.52, 5.87], [-0.03, 9.39, 6.55], [1.37, 11.73, 7.22], [-0.04, 14.09, 7.88], [1.36, 16.46, 8.53], [-0.04, 10.31, 9.25], [1.36, 12.66, 9.89], [-0.06, 15.04, 10.5], [1.31, 8.84, 11.37], [-0.05, 11.24, 11.92], [1.3, 13.65, 12.5], [0.01, 15.96, 13.14], [1.39, 11.67, 14.32], [-0.06, 9.17, 13.98], [1.45, 15.56, 15.51], [0.04, 13.23, 16.19], [1.42, 10.86, 16.93], [0.04, 17.0, 17.54], [1.44, 14.64, 18.22], [0.02, 12.3, 18.9], [1.44, 9.93, 19.59], [0.02, 16.05, 20.23], [1.43, 13.69, 20.91], [0.01, 11.34, 21.58], [1.42, 8.96, 22.25], [0.01, 15.08, 22.92], [1.42, 12.75, 23.61], [0.01, 10.36, 24.21], [1.42, 16.47, 24.94], [2.82, 12.21, 2.51], [4.23, 14.57, 3.25], [2.81, 8.48, 3.85], [4.22, 10.8, 4.53], [2.8, 13.14, 5.21], [4.21, 15.53, 5.88], [2.79, 9.38, 6.55], [4.2, 11.73, 7.21], [2.78, 14.08, 7.87], [4.2, 16.45, 8.56], [2.76, 10.3, 9.24], [4.18, 12.64, 9.85], [2.75, 15.06, 10.48], [4.19, 8.92, 11.24], [2.76, 11.19, 11.93], [4.02, 13.57, 12.37], [2.85, 15.91, 13.14], [4.24, 11.77, 14.3], [2.83, 9.48, 14.89], [4.3, 15.61, 15.49], [2.85, 13.25, 16.18], [4.27, 10.9, 16.93], [2.85, 17.0, 17.53], [4.26, 14.65, 18.21], [2.84, 12.3, 18.88], [4.26, 9.93, 19.58], [2.84, 16.05, 20.23], [4.25, 13.69, 20.9], [2.84, 11.34, 21.58], [4.25, 8.96, 22.25], [2.84, 15.08, 22.92], [4.25, 12.75, 23.61], [2.83, 10.36, 24.21], [4.24, 16.46, 24.94], [-2.82, 15.89, 13.18]]}, "run_times": ["search for forms and paths on the learned potential PET-MAD, 18 runs (107 to 161 atoms): 3 to 1,800 s each on 8 vCPUs (AMD EPYC, Intel Xeon).", "search for forms and paths on the learned potential PET-MAD, 2 runs (159 to 161 atoms): 1,818 to 5,028 s each on 16 vCPUs (Intel Xeon).", "r²SCAN relaxations of forms, paths and saddles in the DFT code, 40 runs (107 to 161 atoms): 83 to 807 s each on 8 vCPUs (AMD EPYC, Intel Xeon).", "r²SCAN single point, with a search for lower electronic states, in the DFT code, 25 runs (107 to 161 atoms): 12 to 24 s each on one H200.", "PBEsol stresses of the perfect crystal, for its lattice, in the DFT code (1 atoms): 4 s on 16 vCPUs (AMD EPYC).", "PBEsol single point, with a search for lower electronic states, in the DFT code, 10 runs (107 to 161 atoms): 12 to 20 s each on one H200.", "PBEsol single point, with a search for lower electronic states, in the DFT code, 5 runs (107 to 161 atoms): 11 to 16 s each on one H100.", "RPBE stresses of the perfect crystal, for its lattice, in the DFT code (1 atoms): 4 s on 16 vCPUs (AMD EPYC).", "RPBE single point, with a search for lower electronic states, in the DFT code, 4 runs (160 to 161 atoms): 13 to 18 s each on one H100.", "RPBE single point, with a search for lower electronic states, in the DFT code, 11 runs (107 to 161 atoms): 10 to 17 s each on one H200.", "r²SCAN single point, with a search for lower electronic states, in the DFT code, 4 runs (107 to 161 atoms): 13 to 20 s each on one H100.", "r²SCAN single point, with a search for lower electronic states, in the DFT code (160 atoms): 141 s on 16 vCPUs (AMD EPYC).", "PBEsol single point, with a search for lower electronic states, in the DFT code (160 atoms): 86 s on 16 vCPUs (AMD EPYC).", "RPBE single point, with a search for lower electronic states, in the DFT code (160 atoms): 78 s on 16 vCPUs (AMD EPYC).", "r²SCAN single point, with a search for lower electronic states, in the DFT code (108 atoms): 119 s on 8 vCPUs (AMD EPYC).", "PBEsol single point, with a search for lower electronic states, in the DFT code (108 atoms): 39 s on 8 vCPUs (AMD EPYC).", "RPBE single point, with a search for lower electronic states, in the DFT code (108 atoms): 50 s on 8 vCPUs (AMD EPYC)."]}